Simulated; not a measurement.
{"formula": "La5MgZn6", "space_group": "Immm", "property": "a calculation that gave no result", "of": {"calculation": "magnetocrystalline anisotropy", "settings": {"functional": "r2SCAN", "self-consistent": false}}, "method": {"name": "magnetocrystalline anisotropy, for the crystal as relaxed in r²SCAN", "program": "dft"}, "caution": "The crystal's structure or ground state is in some doubt; see the notes after the results.", "structure": {"cell": {"a": 5.11, "b": 7.463, "c": 15.712}, "sites": [["La", "2a", 0, 0, 0], ["La", "4i", 0, 0, 0.3333], ["La", "4j", 0.5, 0, 0.1724], ["Mg", "2d", 0.5, 0, 0.5], ["Zn", "4h", 0, 0.231, 0.5], ["Zn", "8l", 0, 0.2669, 0.1518]], "relaxed_in": "r²SCAN", "starting_structure": "a guess, made by putting other elements into a known structure and scaling its cell"}, "ground_state": {"method": "r²SCAN", "program": "dft", "energy_above_hull_meV_per_atom": 45, "magnetic_order": "ferromagnetic", "kind_of_order_is_decided_in_this_method": false}, "notes_on_the_results": {"notes": ["The anisotropy is not settled, since the spins' response to spin–orbit coupling could not be solved.", "The remaining notes are on the crystal's structure and ground state.", "The magnetic order is undecided, since the lowest states are too close to rank with confidence. DFT often gives a metal weak moments that the real one lacks, so this one's may not be real."]}, "run_times": {"this_calculation": ["r²SCAN single point with force-theorem magnetic anisotropy, stopped by an error (12 atoms, 135 k-points, spin-polarised): 48 s on 16 vCPUs (AMD EPYC)."]}}